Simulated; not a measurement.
{"subject": "Diffusion of N as an interstitial along the coincidence interface of NiAl(110) with two sheets of graphene", "series": ["Interstitials diffusing along the coincidence interface of NiAl(110) with two sheets of graphene, in which the moving element changes", "Diffusion of N as an interstitial along interfaces of NiAl (CsCl type), in which the liner or cap changes"], "method": "Plane-wave PAW r²SCAN+rVV10, at a cutoff of 510 eV, with no spin–orbit coupling, zero-point energy, tunnelling or entropy. The periodic cell has 188 sites and one defect, 8.6 Å from its images. Its size is fixed, as are the atoms at its second interface, 13.7 Å away through the NiAl and 7.0 Å on the other side. The sheets were kept from sliding as a whole. The perfect crystal's cell has 128 sites, and meshes that are about as dense. A learned potential proposed the defect's forms and the hops between them, some of several atoms at once, from 4.5 Å into the NiAl, where heights are negative, to 1.0 Å beyond the interface. The guest wasn't tried on the sites of the C or inside that, where it may lie lower. An optimiser of ours then relaxed on r²SCAN+rVV10's forces the forms that might be lowest, and the forms and saddles of the lowest routes, aiming at 0.03 eV/Å, on 5 k-points and with a Gaussian smearing of 0.25 eV. Those runs had no spin. Hops in which atoms pass from site to site in a ring round the cell, or that take an antisite about half its width from the rest of the defect, were left out. Each relaxed hop was traced from end to end, in steps that move no atom by more than about 1 Å, so a short one may have no points but its ends and its top. No frequencies were calculated. Each energy is a single point on 29 k-points, with a search for lower electronic states, extrapolated from a smearing of 0.15 eV. There the program solves a few k-points and interpolates to the rest, and the search's trials take a coarser mesh. The other methods are such single points on r²SCAN+rVV10's deciding structures, on 29 k-points, scaled to their own volume of NiAl: rev-vdW-DF2 (480 eV, lengths × 1.0083) and RPBE+D4 (480 eV, lengths × 0.9979). Lengths, charges and moments are r²SCAN+rVV10's. A route is a chain of hops that carries N on without end, at least partly along the named direction, and its migration barrier is its highest point over that defect's lowest form. Each migration barrier counts from the lowest state in its own cell, so where the interface binds the mover it can have a higher one than the crystal and still carry more.", "known_errors": "In random cases without a gap, a second search, twice as hard and on another potential, changed the easiest direction's value by 0.03 eV on average (2% of the mean value), and by over 0.1 eV in 4 of 32, and the other direction's by 0.02 eV on average (1% of the mean value), and by over 0.1 eV in 3 of 32. In tests, mostly of metals' grain boundaries, a new search in a cell of about twice the area changed the easiest direction's value by 0.15 eV on average (8% of the mean value), and by over 0.1 eV in 7 of 12, and the other direction's by 0.13 eV on average (6% of the mean value), and by over 0.1 eV in 3 of 11. One ordered boundary or interface at 0 K isn't a real one, which is more disordered and has many routes.", "lab_check": "This sort missed its lab check, of activation energies along wires' interfaces. Differences between liners or caps were off by 0.39 eV, or 128% of their measured size. Real liners and caps are often amorphous, and ours are crystals.", "clean_interface": {"method": "r²SCAN+rVV10", "surface_cells_of_wire_and_partner": [9, 20], "angle_between_their_shortest_lattice_vectors_deg": 30.0, "wire_strain_percent": 0, "partner_principal_strains_percent": [0.8, -1.2], "wire_thickness_A": 13.7, "partner_thickness_A": 7.0, "wire_atoms_in_a_full_layer": 18, "wire_atoms_added_at_the_interface": 0, "wires_outer_layers": [{"atoms": 18, "spacing_from_the_partners_first_layer_A": 3.64}], "pairs_across_the_interface": {"Al-C": {"shortest_A": 3.58}, "Ni-C": {"shortest_A": 3.73}}, "work_of_separation_J_m2": 0.39, "work_of_parting_one_layer_within_the_wire_J_m2": 4.08, "found_by": "learned potentials' searches over translations and the number of the wire's formula units, with the lowest forms relaxed in r²SCAN+rVV10. The orientation and termination were chosen, and the interface was kept sharp."}, "in_the_perfect_crystal": [{"defect": "N as an interstitial", "searched": {"PET-MAD": {"starts": 23, "forms": 2, "paths": 15}, "r²SCAN+rVV10": {"forms": 2, "paths": 1}}, "forms": [{"form": "A", "N": {"neighbours_A": {"Ni": [1.85, 1.85], "Al": [1.97, 1.98, 1.98, 1.98]}, "next_atom_beyond_those_A": 3.23, "Voronoi_volume_A3": 7.2, "Bader_charge_e": -2.29}, "over_the_lowest_form_eV": {"r²SCAN+rVV10": 0.0}}, {"form": "B", "N": {"neighbours_A": {"Al": [1.78, 1.78], "Ni": [2.0, 2.0, 2.0, 2.0]}, "next_atom_beyond_those_A": 3.23, "Voronoi_volume_A3": 7.1}, "over_the_lowest_form_eV": {"r²SCAN+rVV10": 0.17}}], "main_hops": [{"hop": 1, "between_forms": ["A", "B"], "atoms_that_move_A": [["N", 1.43]], "N_at_the_top": {"neighbours_A": {"Al": [1.81, 1.81], "Ni": [1.87, 1.88]}, "next_atom_beyond_those_A": 2.56, "Voronoi_volume_A3": 8.0, "Bader_charge_e": -1.93}, "top_over_its_two_ends_eV": {"r²SCAN+rVV10": [0.55, 0.39]}, "top_over_the_lowest_form_eV": {"r²SCAN+rVV10": 0.55}}], "lowest_route_in_any_direction": {"hops_in_a_repeat": 2, "repeat_A": 2.86, "highest_hop": 1, "migration_barrier_eV": {"r²SCAN+rVV10": 0.55, "rev-vdW-DF2": 0.46, "RPBE+D4": 0.48}}}], "at_the_interface": [{"defect": "N as an interstitial", "searched": {"PET-MAD": {"starts": 186, "forms": 40, "paths": 204}, "r²SCAN+rVV10": {"forms": 12, "paths": 10, "further_tops_looked_at": 26}}, "forms": [{"form": "A", "N": {"height_A": -1.44, "neighbours_A": {"Ni": [1.84, 1.84], "Al": [1.96, 1.97, 2.28]}, "next_atom_beyond_those_A": 3.33, "Voronoi_volume_A3": 11.1, "Bader_charge_e": -1.97}, "over_the_lowest_form_eV": {"r²SCAN+rVV10": 0.0}}, {"form": "B", "N": {"height_A": -1.44, "neighbours_A": {"Ni": [1.84, 1.84], "Al": [1.97, 1.97, 2.29]}, "next_atom_beyond_those_A": 3.25, "Voronoi_volume_A3": 11.1, "Bader_charge_e": -1.97}, "over_the_lowest_form_eV": {"r²SCAN+rVV10": 0.0}}, {"form": "C", "N": {"height_A": -1.45, "neighbours_A": {"Ni": [1.84, 1.84], "Al": [1.96, 1.97, 2.28]}, "next_atom_beyond_those_A": 3.36, "Voronoi_volume_A3": 11.1, "Bader_charge_e": -1.97}, "over_the_lowest_form_eV": {"r²SCAN+rVV10": 0.0}}, {"form": "D", "N": {"height_A": -1.45, "neighbours_A": {"Ni": [1.84, 1.84], "Al": [1.96, 1.96, 2.27]}, "next_atom_beyond_those_A": 3.43, "Voronoi_volume_A3": 11.0, "Bader_charge_e": -1.98}, "over_the_lowest_form_eV": {"r²SCAN+rVV10": 0.01}}, {"form": "E", "N": {"height_A": -1.43, "neighbours_A": {"Al": [1.78, 1.78], "Ni": [2.01, 2.01, 2.29]}, "next_atom_beyond_those_A": 3.28, "Voronoi_volume_A3": 10.9, "Bader_charge_e": -1.96}, "over_the_lowest_form_eV": {"r²SCAN+rVV10": 0.28}}, {"form": "F", "N": {"height_A": -1.43, "neighbours_A": {"Al": [1.78, 1.78], "Ni": [2.01, 2.01, 2.3]}, "next_atom_beyond_those_A": 3.27, "Voronoi_volume_A3": 10.9, "Bader_charge_e": -1.96}, "over_the_lowest_form_eV": {"r²SCAN+rVV10": 0.28}}, {"form": "G", "N": {"height_A": -1.44, "neighbours_A": {"Al": [1.78, 1.78], "Ni": [2.01, 2.01, 2.28]}, "next_atom_beyond_those_A": 3.36, "Voronoi_volume_A3": 10.9, "Bader_charge_e": -1.96}, "over_the_lowest_form_eV": {"r²SCAN+rVV10": 0.28}}, {"form": "H", "N": {"height_A": -1.44, "neighbours_A": {"Al": [1.78, 1.78], "Ni": [2.01, 2.01, 2.29]}, "next_atom_beyond_those_A": 3.3, "Voronoi_volume_A3": 11.0, "Bader_charge_e": -1.96}, "over_the_lowest_form_eV": {"r²SCAN+rVV10": 0.28}}, {"form": "I", "N": {"height_A": -1.45, "neighbours_A": {"Al": [1.78, 1.78], "Ni": [2.01, 2.01, 2.27]}, "next_atom_beyond_those_A": 3.41, "Voronoi_volume_A3": 10.8, "Bader_charge_e": -1.96}, "over_the_lowest_form_eV": {"r²SCAN+rVV10": 0.29}}], "main_hops": [{"hop": 1, "between_forms": ["G", "A"], "atoms_that_move_A": [["N", 2.47]], "N_at_the_top": {"height_A": -0.89, "neighbours_A": {"Ni": [1.75], "Al": [1.81]}, "next_atom_beyond_those_A": 2.21, "Voronoi_volume_A3": 13.1, "Bader_charge_e": -1.59}, "top_over_its_two_ends_eV": {"r²SCAN+rVV10": [1.18, 1.46]}, "top_over_the_lowest_form_eV": {"r²SCAN+rVV10": 1.46}}, {"hop": 2, "between_forms": ["B", "I"], "atoms_that_move_A": [["N", 2.47]], "N_at_the_top": {"height_A": -0.89, "neighbours_A": {"Ni": [1.75], "Al": [1.81]}, "next_atom_beyond_those_A": 2.2, "Voronoi_volume_A3": 13.1, "Bader_charge_e": -1.59}, "top_over_its_two_ends_eV": {"r²SCAN+rVV10": [1.46, 1.18]}, "top_over_the_lowest_form_eV": {"r²SCAN+rVV10": 1.46}}, {"hop": 3, "between_forms": ["A", "I"], "atoms_that_move_A": [["N", 2.48]], "N_at_the_top": {"height_A": -0.89, "neighbours_A": {"Ni": [1.75], "Al": [1.81]}, "next_atom_beyond_those_A": 2.21, "Voronoi_volume_A3": 13.1, "Bader_charge_e": -1.59}, "top_over_its_two_ends_eV": {"r²SCAN+rVV10": [1.47, 1.19]}, "top_over_the_lowest_form_eV": {"r²SCAN+rVV10": 1.47}}, {"hop": 4, "between_forms": ["D", "F"], "atoms_that_move_A": [["N", 2.47]], "N_at_the_top": {"height_A": -0.89, "neighbours_A": {"Ni": [1.75], "Al": [1.81]}, "next_atom_beyond_those_A": 2.2, "Voronoi_volume_A3": 13.0, "Bader_charge_e": -1.59}, "top_over_its_two_ends_eV": {"r²SCAN+rVV10": [1.47, 1.19]}, "top_over_the_lowest_form_eV": {"r²SCAN+rVV10": 1.47}}, {"hop": 5, "between_forms": ["H", "A"], "atoms_that_move_A": [["N", 2.47]], "N_at_the_top": {"height_A": -0.88, "neighbours_A": {"Ni": [1.75], "Al": [1.81]}, "next_atom_beyond_those_A": 2.21, "Voronoi_volume_A3": 13.0, "Bader_charge_e": -1.58}, "top_over_its_two_ends_eV": {"r²SCAN+rVV10": [1.19, 1.47]}, "top_over_the_lowest_form_eV": {"r²SCAN+rVV10": 1.47}}, {"hop": 6, "between_forms": ["B", "F"], "atoms_that_move_A": [["N", 2.48]], "N_at_the_top": {"height_A": -0.88, "neighbours_A": {"Ni": [1.75], "Al": [1.81]}, "next_atom_beyond_those_A": 2.22, "Voronoi_volume_A3": 13.0, "Bader_charge_e": -1.58}, "top_over_its_two_ends_eV": {"r²SCAN+rVV10": [1.48, 1.2]}, "top_over_the_lowest_form_eV": {"r²SCAN+rVV10": 1.48}}, {"hop": 7, "between_forms": ["C", "E"], "atoms_that_move_A": [["N", 2.48]], "N_at_the_top": {"height_A": -0.88, "neighbours_A": {"Ni": [1.75], "Al": [1.81]}, "next_atom_beyond_those_A": 2.22, "Voronoi_volume_A3": 13.0, "Bader_charge_e": -1.58}, "top_over_its_two_ends_eV": {"r²SCAN+rVV10": [1.48, 1.2]}, "top_over_the_lowest_form_eV": {"r²SCAN+rVV10": 1.48}}], "lowest_route_along_[001]": {"hops_in_a_repeat": 8, "repeat_A": {"[001]": 8.57, "[1-10]": 0.0}, "highest_hop": 7, "migration_barrier_eV": {"r²SCAN+rVV10": 1.48, "rev-vdW-DF2": 1.3, "RPBE+D4": 1.31}}, "lowest_route_along_[1-10]": {"hops_in_a_repeat": 6, "repeat_A": {"[001]": 0.0, "[1-10]": 12.12}, "highest_hop": 3, "migration_barrier_eV": {"r²SCAN+rVV10": 1.47, "rev-vdW-DF2": 1.29, "RPBE+D4": 1.3}}}], "result": {"in the perfect crystal": {"migration_barrier_eV": {"r²SCAN+rVV10": 0.55, "rev-vdW-DF2": 0.46, "RPBE+D4": 0.48}}, "along [001]": {"migration_barrier_eV": {"r²SCAN+rVV10": 1.48, "rev-vdW-DF2": 1.3, "RPBE+D4": 1.31}}, "along [1-10]": {"migration_barrier_eV": {"r²SCAN+rVV10": 1.47, "rev-vdW-DF2": 1.29, "RPBE+D4": 1.3}}, "segregation_energy_eV_negative_if_bound": {"r²SCAN+rVV10": -1.82, "rev-vdW-DF2": -1.54, "RPBE+D4": -1.62}, "easiest_top_over_the_lowest_state_in_the_perfect_crystal_eV": {"r²SCAN+rVV10": -0.35, "rev-vdW-DF2": -0.25, "RPBE+D4": -0.32}, "easiest_direction_less_the_perfect_crystal_eV": {"r²SCAN+rVV10": 0.92, "rev-vdW-DF2": 0.83, "RPBE+D4": 0.82}, "agreement": "The methods agree on the sign. In r²SCAN+rVV10, rev-vdW-DF2 and RPBE+D4 the migration barrier is higher along the interface. They span 0.10 eV, or 11% of the largest.", "with_the_segregation_energy_counted": {"about": "That difference plus the segregation energy is the change in the activation energy of the flux that this defect carries, while it's dilute and in equilibrium with the perfect crystal. A strongly bound one soon fills its sites, and then gains less. Another defect may carry more.", "easiest_direction_less_the_perfect_crystal_eV": {"r²SCAN+rVV10": -0.91, "rev-vdW-DF2": -0.71, "RPBE+D4": -0.8}, "agreement": "The methods agree on the sign. In r²SCAN+rVV10, rev-vdW-DF2 and RPBE+D4 that flux has a lower activation energy along the interface. They span 0.20 eV, or 22% of the largest."}, "log10_rates": {"about": "The common logarithm of (kT/h) exp(−E/kT), per second, with that migration barrier as E. The prefactor is assumed, and entropies and correlation are left out, so it may be off by a few powers of ten. It's for a defect that is already there.", "at_100_C": {"easiest direction": {"r²SCAN+rVV10": -7.0, "rev-vdW-DF2": -4.5, "RPBE+D4": -4.7, "spread": 2.5}, "perfect crystal": {"r²SCAN+rVV10": 5.5, "rev-vdW-DF2": 6.7, "RPBE+D4": 6.4, "spread": 1.2}}, "at_400_C": {"easiest direction": {"r²SCAN+rVV10": 2.1, "rev-vdW-DF2": 3.5, "RPBE+D4": 3.4, "spread": 1.4}, "perfect crystal": {"r²SCAN+rVV10": 9.0, "rev-vdW-DF2": 9.7, "RPBE+D4": 9.6, "spread": 0.7}}}}, "structures": {"of": "N as an interstitial, at the interface, relaxed in r²SCAN+rVV10", "cell_A": [[8.5725, 0.0, 0.0], [0.0, 12.1234, 0.0], [-4.1205, 0.0, 20.717]], "interface_at_z_A": 10.36, "symbols": "Ni Al Ni Al Ni Al Ni Al Ni Al Ni Al Ni Al Ni Al Ni Al C C C C C C C C C C C C C C C C C C C C C C C C C C C C C C C C C C C C C C C C Ni Al Ni Al Ni Al Ni Al Ni Al Ni Al Ni Al Ni Al Ni Al Ni Al Ni Al Ni Al Ni Al Ni Al Ni Al Ni Al Ni Al Ni Al Ni Al Ni Al Ni Al Ni Al Ni Al Ni Al Ni Al Ni Al Ni Al Ni Al Ni Al Ni Al Ni Al Ni Al Ni Al Ni Al Ni Al Ni Al Ni Al Ni Al Ni Al Ni Al Ni Al Ni Al Ni Al Ni Al Ni Al C C C C C C C C C C C C C C C C C C C C C C C C C C C C C C C C C C C C C C C C N", "lowest_form_A": [[2.26, 12.11, 19.26], [3.7, 2.01, 19.08], [2.27, 4.03, 19.25], [3.7, 6.05, 19.07], [2.27, 8.07, 19.25], [3.7, 10.09, 19.08], [-3.45, 12.11, 19.26], [-2.02, 2.01, 19.08], [-3.45, 4.03, 19.26], [-2.02, 6.05, 19.07], [-3.45, 8.07, 19.26], [-2.02, 10.09, 19.08], [-0.59, 12.11, 19.25], [0.84, 2.01, 19.08], [-0.59, 4.03, 19.25], [0.84, 6.05, 19.08], [-0.59, 8.07, 19.25], [0.84, 10.09, 19.08], [-0.82, 1.2, 15.52], [-0.1, 2.41, 15.52], [-0.82, 3.62, 15.52], [-0.1, 4.84, 15.52], [-0.82, 6.05, 15.52], [-0.1, 7.26, 15.52], [-0.82, 8.47, 15.52], [-0.1, 9.69, 15.52], [-0.82, 10.9, 15.52], [-0.1, 12.11, 15.52], [1.33, 2.41, 15.52], [2.04, 3.62, 15.52], [1.33, 4.84, 15.52], [2.04, 6.05, 15.52], [1.33, 7.26, 15.52], [2.04, 8.47, 15.52], [1.33, 9.69, 15.52], [2.04, 10.9, 15.52], [1.33, 12.11, 15.52], [2.04, 1.2, 15.52], [3.47, 1.2, 15.52], [4.19, 2.41, 15.52], [3.47, 3.62, 15.52], [4.19, 4.84, 15.52], [3.47, 6.05, 15.52], [4.19, 7.26, 15.52], [3.47, 8.47, 15.52], [4.19, 9.69, 15.52], [3.47, 10.9, 15.52], [4.19, 12.11, 15.52], [-2.96, 2.41, 15.52], [-2.24, 3.62, 15.52], [-2.96, 4.84, 15.52], [-2.24, 6.05, 15.52], [-2.96, 7.26, 15.52], [-2.24, 8.47, 15.52], [-2.96, 9.68, 15.52], [-2.24, 10.9, 15.52], [-2.96, 12.11, 15.52], [-2.24, 1.2, 15.52], [6.38, 2.01, 0.48], [7.81, 4.03, 0.45], [6.39, 6.05, 0.47], [7.82, 8.07, 0.45], [6.39, 10.09, 0.47], [7.81, 12.11, 0.45], [0.67, 2.01, 0.47], [2.1, 4.03, 0.45], [0.67, 6.04, 0.47], [2.1, 8.07, 0.45], [0.67, 10.09, 0.47], [2.1, 12.11, 0.45], [3.53, 2.01, 0.48], [4.96, 4.03, 0.45], [3.53, 6.05, 0.47], [4.96, 8.07, 0.45], [3.53, 10.09, 0.47], [4.96, 12.11, 0.45], [6.38, 4.03, 2.47], [7.82, 6.05, 2.48], [6.39, 8.07, 2.47], [7.82, 10.09, 2.48], [6.38, 12.11, 2.47], [7.8, 2.01, 2.48], [0.67, 4.02, 2.46], [2.1, 6.05, 2.48], [0.67, 8.07, 2.48], [2.1, 10.09, 2.48], [0.67, 12.12, 2.46], [2.11, 2.01, 2.48], [3.54, 4.03, 2.47], [4.96, 6.05, 2.48], [3.52, 8.07, 2.47], [4.96, 10.09, 2.48], [3.54, 12.11, 2.47], [4.96, 2.01, 2.49], [6.38, 6.06, 4.5], [-0.76, 8.07, 4.51], [6.38, 10.08, 4.5], [-0.76, 12.11, 4.49], [6.36, 2.01, 4.54], [-0.76, 4.03, 4.49], [0.67, 6.05, 4.52], [2.1, 8.07, 4.51], [0.67, 10.09, 4.52], [2.11, 12.11, 4.49], [0.67, 2.01, 4.46], [2.11, 4.03, 4.49], [3.53, 6.06, 4.5], [4.96, 8.07, 4.49], [3.53, 10.08, 4.5], [4.96, 12.11, 4.51], [3.56, 2.01, 4.54], [4.96, 4.03, 4.51], [6.37, 8.07, 6.52], [-0.77, 10.08, 6.53], [6.38, 12.11, 6.53], [-0.72, 2.01, 6.46], [6.38, 4.02, 6.53], [-0.77, 6.06, 6.53], [0.67, 8.07, 6.53], [2.11, 10.08, 6.53], [0.67, 12.08, 6.47], [2.06, 2.01, 6.46], [0.67, 4.05, 6.47], [2.11, 6.06, 6.53], [3.55, 8.07, 6.52], [4.96, 10.1, 6.51], [3.53, 12.12, 6.53], [4.96, 2.01, 6.63], [3.53, 4.02, 6.53], [4.96, 6.04, 6.51], [6.35, 10.12, 8.45], [-0.69, 12.04, 8.62], [6.75, 2.01, 8.51], [-0.69, 4.1, 8.62], [6.35, 6.01, 8.45], [-0.8, 8.07, 8.63], [0.67, 10.03, 8.44], [2.03, 12.04, 8.62], [0.67, 2.01, 8.42], [2.03, 4.1, 8.62], [0.67, 6.1, 8.44], [2.14, 8.07, 8.63], [3.56, 10.13, 8.45], [4.96, 12.18, 8.64], [3.16, 2.01, 8.51], [4.96, 3.95, 8.64], [3.57, 6.01, 8.45], [4.96, 8.07, 8.66], [-0.89, 1.2, 12.17], [0.53, 1.2, 12.17], [-0.89, 3.62, 12.17], [0.53, 3.62, 12.17], [-0.89, 6.05, 12.18], [0.53, 6.05, 12.17], [-0.89, 8.47, 12.18], [0.53, 8.47, 12.18], [-0.89, 10.9, 12.18], [0.53, 10.9, 12.18], [1.25, 2.41, 12.17], [2.68, 2.41, 12.16], [1.25, 4.84, 12.17], [2.68, 4.84, 12.17], [1.25, 7.26, 12.18], [2.68, 7.26, 12.18], [1.25, 9.69, 12.18], [2.68, 9.69, 12.18], [1.25, 12.11, 12.17], [2.68, 12.11, 12.17], [3.4, 1.2, 12.17], [4.82, 1.2, 12.17], [3.39, 3.62, 12.16], [4.82, 3.62, 12.16], [3.4, 6.05, 12.17], [4.82, 6.05, 12.18], [3.4, 8.47, 12.18], [4.82, 8.47, 12.18], [3.4, 10.9, 12.18], [4.82, 10.9, 12.18], [5.54, 2.41, 12.17], [-1.61, 2.41, 12.17], [5.54, 4.84, 12.17], [-1.61, 4.84, 12.17], [5.54, 7.26, 12.18], [-1.61, 7.26, 12.18], [5.54, 9.69, 12.18], [-1.61, 9.69, 12.18], [5.54, 12.11, 12.17], [-1.61, 12.11, 12.17], [4.96, 2.01, 8.92]], "top_of_the_easiest_route_A": [[2.26, 12.11, 19.26], [3.7, 2.01, 19.08], [2.27, 4.03, 19.25], [3.7, 6.05, 19.07], [2.27, 8.07, 19.25], [3.7, 10.09, 19.08], [-3.45, 12.11, 19.26], [-2.02, 2.01, 19.08], [-3.45, 4.03, 19.26], [-2.02, 6.05, 19.07], [-3.45, 8.07, 19.26], [-2.02, 10.09, 19.08], [-0.59, 12.11, 19.25], [0.84, 2.01, 19.08], [-0.59, 4.03, 19.25], [0.84, 6.05, 19.08], [-0.59, 8.07, 19.25], [0.84, 10.09, 19.08], [-0.82, 1.2, 15.52], [-0.1, 2.41, 15.52], [-0.82, 3.62, 15.52], [-0.1, 4.84, 15.52], [-0.82, 6.05, 15.52], [-0.1, 7.26, 15.52], [-0.82, 8.47, 15.52], [-0.1, 9.69, 15.52], [-0.82, 10.9, 15.52], [-0.1, 12.11, 15.52], [1.33, 2.41, 15.52], [2.04, 3.62, 15.52], [1.33, 4.84, 15.52], [2.04, 6.05, 15.52], [1.33, 7.26, 15.52], [2.04, 8.47, 15.52], [1.33, 9.69, 15.52], [2.04, 10.9, 15.52], [1.33, 12.11, 15.52], [2.04, 1.2, 15.52], [3.47, 1.2, 15.52], [4.19, 2.41, 15.52], [3.47, 3.62, 15.52], [4.19, 4.84, 15.52], [3.47, 6.05, 15.52], [4.19, 7.26, 15.52], [3.47, 8.47, 15.52], [4.19, 9.69, 15.52], [3.47, 10.9, 15.52], [4.19, 12.11, 15.52], [-2.96, 2.41, 15.52], [-2.24, 3.62, 15.52], [-2.96, 4.84, 15.52], [-2.24, 6.05, 15.52], [-2.96, 7.26, 15.52], [-2.24, 8.47, 15.52], [-2.96, 9.68, 15.52], [-2.24, 10.9, 15.52], [-2.96, 12.11, 15.52], [-2.24, 1.2, 15.52], [6.39, 2.01, 0.48], [7.82, 4.03, 0.45], [6.39, 6.04, 0.47], [7.81, 8.07, 0.45], [6.39, 10.09, 0.47], [7.82, 12.11, 0.45], [0.67, 2.01, 0.48], [2.1, 4.03, 0.45], [0.67, 6.05, 0.46], [2.1, 8.07, 0.44], [0.67, 10.09, 0.47], [2.1, 12.11, 0.45], [3.53, 2.01, 0.48], [4.96, 4.03, 0.45], [3.53, 6.05, 0.47], [4.96, 8.07, 0.44], [3.53, 10.09, 0.47], [4.96, 12.11, 0.45], [6.39, 4.03, 2.47], [7.82, 6.05, 2.47], [6.38, 8.06, 2.46], [7.81, 10.09, 2.48], [6.39, 12.12, 2.47], [7.82, 2.01, 2.49], [0.68, 4.03, 2.47], [2.1, 6.05, 2.47], [0.67, 8.07, 2.45], [2.1, 10.09, 2.47], [0.67, 12.11, 2.46], [2.1, 2.01, 2.49], [3.52, 4.03, 2.47], [4.95, 6.05, 2.47], [3.53, 8.07, 2.46], [4.96, 10.09, 2.48], [3.53, 12.11, 2.46], [4.96, 2.01, 2.49], [6.38, 6.08, 4.47], [-0.76, 8.08, 4.47], [6.39, 10.1, 4.53], [-0.75, 12.12, 4.5], [6.39, 2.02, 4.5], [-0.76, 4.03, 4.5], [0.66, 6.05, 4.48], [2.1, 8.07, 4.48], [0.68, 10.1, 4.49], [2.11, 12.12, 4.49], [0.69, 2.01, 4.54], [2.09, 4.03, 4.52], [3.52, 6.05, 4.5], [4.96, 8.08, 4.49], [3.52, 10.08, 4.5], [4.96, 12.11, 4.5], [3.52, 2.01, 4.52], [4.95, 4.04, 4.5], [6.41, 8.08, 6.5], [-0.73, 10.09, 6.51], [6.4, 12.09, 6.52], [-0.76, 1.99, 6.52], [6.37, 4.05, 6.49], [-0.75, 6.04, 6.48], [0.67, 8.06, 6.48], [2.1, 10.09, 6.5], [0.72, 12.12, 6.51], [2.16, 2.02, 6.62], [0.63, 3.99, 6.56], [2.05, 6.03, 6.49], [3.49, 8.06, 6.5], [4.95, 10.06, 6.51], [3.54, 12.11, 6.51], [4.97, 2.0, 6.49], [3.55, 4.04, 6.54], [4.95, 6.08, 6.51], [6.4, 10.03, 8.42], [-0.69, 12.0, 8.6], [6.39, 1.74, 8.44], [-0.95, 3.96, 8.7], [6.46, 6.12, 8.38], [-0.73, 8.09, 8.63], [0.72, 10.08, 8.43], [2.14, 12.15, 8.62], [0.63, 2.01, 8.45], [2.07, 4.01, 8.62], [0.61, 6.0, 8.45], [2.05, 8.06, 8.63], [3.49, 10.05, 8.43], [4.94, 11.95, 8.6], [3.84, 2.05, 8.58], [4.87, 4.37, 8.67], [3.4, 6.12, 8.4], [4.94, 8.06, 8.6], [-0.89, 1.2, 12.22], [0.53, 1.2, 12.2], [-0.89, 3.62, 12.23], [0.53, 3.63, 12.22], [-0.89, 6.05, 12.19], [0.53, 6.05, 12.19], [-0.89, 8.48, 12.17], [0.53, 8.48, 12.17], [-0.89, 10.9, 12.18], [0.53, 10.9, 12.18], [1.25, 2.41, 12.22], [2.68, 2.41, 12.22], [1.25, 4.84, 12.2], [2.68, 4.84, 12.21], [1.25, 7.26, 12.18], [2.68, 7.26, 12.18], [1.25, 9.69, 12.17], [2.68, 9.69, 12.17], [1.25, 12.11, 12.19], [2.68, 12.11, 12.19], [3.4, 1.2, 12.21], [4.82, 1.2, 12.23], [3.4, 3.63, 12.24], [4.82, 3.63, 12.25], [3.4, 6.05, 12.2], [4.82, 6.05, 12.2], [3.4, 8.48, 12.17], [4.82, 8.48, 12.17], [3.4, 10.9, 12.18], [4.82, 10.9, 12.18], [5.54, 2.41, 12.26], [-1.61, 2.41, 12.25], [5.54, 4.84, 12.23], [-1.61, 4.84, 12.22], [5.54, 7.26, 12.18], [-1.61, 7.26, 12.18], [5.54, 9.69, 12.17], [-1.61, 9.69, 12.17], [5.54, 12.11, 12.2], [-1.61, 12.11, 12.2], [5.65, 2.95, 9.47]]}, "run_times": ["r²SCAN+rVV10 stresses of the perfect crystal, for its lattice, in the DFT code (2 atoms): 11 s on 16 vCPUs (AMD EPYC).", "search for forms and paths on the learned potential PET-MAD (189 atoms): 3,741 s on 16 vCPUs (AMD EPYC).", "r²SCAN+rVV10 relaxations of forms, paths and saddles in the DFT code, 12 runs (189 atoms): 13 to 164 s each on one H100.", "force constants on the learned potential PET-MAD, from which DFT's optimiser starts, 10 runs (189 atoms): 59 to 277 s each on 8 vCPUs (AMD EPYC, Intel Xeon).", "search for forms and paths on the learned potential PET-MAD, 10 runs (129 to 189 atoms): 2 to 3,201 s each on 8 vCPUs (AMD EPYC, Intel Xeon).", "r²SCAN+rVV10 single point, with a search for lower electronic states, in the DFT code, 21 runs (128 to 189 atoms): 35 to 59 s each on one H100.", "rev-vdW-DF2 stresses of the perfect crystal, for its lattice, in the DFT code (2 atoms): 11 s on 16 vCPUs (AMD EPYC).", "rev-vdW-DF2 single point, with a search for lower electronic states, in the DFT code, 10 runs (128 to 189 atoms): 22 to 36 s each on one H100.", "RPBE+D4 stresses of the perfect crystal, for its lattice, in the DFT code (2 atoms): 8 s on 16 vCPUs (AMD EPYC).", "RPBE+D4 single point, with a search for lower electronic states, in the DFT code, 10 runs (128 to 189 atoms): 21 to 35 s each on one H100.", "r²SCAN+rVV10 relaxations of forms, paths and saddles in the DFT code, 3 runs (129 atoms): 242 to 786 s each on 8 vCPUs (AMD EPYC 9755, Intel Xeon Platinum 8259CL)."]}